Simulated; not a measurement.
{"film": "amorphous In–Ga–Zn oxide (In:Ga:Zn = 2:1:2)", "defect": "one added O", "series": "Added O atoms in amorphous In–Ga–Zn oxide (In:Ga:Zn = 2:1:2), from site to site", "method": "Plane-wave PAW DFT in our DFT code, at the one k-point (¼, ¼, ¼) and at the film's own fixed lattice. r²SCAN found the structures, with the middle of a smooth cutoff at 330 eV in the searches and then at 540 eV. HSE06, DD-PBE0 and HISS are single points at those structures, at 510 eV. DD-PBE0 has 1/ε∞ = 0.265 of exact exchange, by the film's calculated ε∞, and HISS is a double range-separated hybrid. An even number of electrons was relaxed without spin, and then tested for a lower magnetic state in r²SCAN, but in the hybrids only at a peroxide's saddles with a narrow gap. \"HSE06, relaxed\" is no single point, but has each structure converged again in HSE06. At each charge DFT relaxed starting structures about the site. Where a first round of those gave a form of the wanted sort, with an even number of electrons, a learned potential proposed more. The lowest form of that sort was taken, which needn't be the lowest in the cell. Where hops were searched, it then settled, step by step, into any lower minimum that it reaches with its charge kept, either over less than 0.2 eV or, if that minimum is no hop away, by a way no higher than its lowest hop. The film wasn't annealed about it. At −2 the added O is an oxide ion like the rest, and is taken to be the one that is left over when all O are matched to the perfect film's sites by the least movement. At 0 two O are bonded, as a peroxide. The first starts lay within about 3.5 Å of the chosen O, and were followed wherever they relaxed to. The charge −1, which has one hole within 4.2 Å of the added O, was searched from their forms. A single hole counts as trapped if two atoms have at least 0.45 of its spin in r²SCAN, by Hirshfeld's moments. r²SCAN tends to spread a hole, and to distort the film too little about it. It may find none where a hybrid would, and the hybrids' single points may bind one too weakly. That, or a missed form, would make the correlation energy U too low. So a hole was also relaxed in HSE06 directly, with the metals pushed back from one O near the defect, and the spin set there. It began from r²SCAN's lowest minimum, or from the form with no hole, and r²SCAN's starts may include its result. In \"HSE06, relaxed\", levels and comparisons between sites take the lower of the two forms, unless that hole went over 4.2 Å away. Where it's over 0.1 eV the lower, those comparisons leave out the other methods' values that involve this charge, as a film's means always do. They leave out those values in every method where HSE06's hole didn't stay at the defect, and r²SCAN's lies over 0.2 eV above one that spread or went elsewhere. A hop moves the defect by over 1.5 Å, or changes which anions are bonded to each other. It keeps its charge all the way, and in r²SCAN has a barrier back of at least 0.15 eV. Ways on which the charge leaves for a band weren't aimed at, and don't count. An oxide ion often moves by pushing on the next, so any O within 3 Å of it may make that move. But where the spare's own place moves no more than 1.5 Å, it's called a rearrangement, and isn't ranked among the ion's hops. A peroxide's paths were searched without spin, so a lower one on which its two holes part would be missed. A hop's barrier is r²SCAN's highest saddle over the start, with no zero-point energy or correction for images. Where it has several, those within 0.1 eV of that one were tested too, and some lower ones, as where its prefactor is large. So was every saddle at which a peroxide's bond is over 1.6 Å long, or shared with a third O, as the hybrids raise those. Its rate adds the waiting time over any of them that lengthens the wait by a quarter or more in some method. An untested one may still be the slowest. A rate is along that one way, and counts no time in any minimum but the start. A hop's end may fall further. A single hop may be undone, so these aren't the activation energies of diffusion. Climbing-image nudged elastic bands (NEBs) ran towards the likeliest neighbouring minima. A saddle was sought at each hump, and any that converged was relaxed down both sides, until saddles, or NEBs with no hump, joined the two ends, or a few rounds had run. The lowest hops found are given, with each sort of end in turn. Rates are from harmonic transition-state theory with quantum modes and no thermal expansion, times Skodje and Truhlar's tunnelling factor for a parabolic barrier. A prefactor is one saddle's rate divided by exp(−barrier/kT), so it includes the zero-point energy, which the barrier leaves out. Every method's rate has r²SCAN's prefactor, in which any other mode within 15 cm⁻¹ of zero counts as 15. The modes are the whole cell's, at the lower cutoff. Structures and charges are r²SCAN's. A way that was still unjoined after a few rounds of NEBs was dropped, unless those put it under every joined hop, in which case more were run. In, Ga and Zn count as bonded to O, F or N within 2.65, 2.35 and 2.5 Å, and to Cl within 0.35 more. Two anions are bonded within 2.1 Å, or 2.3 with Cl. A metal's count of O leaves out an added O₂. Its bond to O is broken or made if it passes that length by 0.15 Å on both sides.", "film's_making": "The film is modelled by 7 cubic, periodic and stoichiometric cells of 161 atoms, with no surface and no hydrogen of their own. A learned potential cooled each from a melt, at 10 K/ps from 1,900 to 700 K, at no pressure. 1 more of this film's cells was dropped for beginning to crystallise. r²SCAN relaxed the cells to zero pressure, though a cube keeps a shear stress of about 1 GPa, and aged them: it put a vacancy (neutral, and +2) or a proton at each O, or a hydride beside each metal atom, relaxed, undid that and relaxed again, and kept any form that was over 0.04 eV lower with no O–O or metal–metal bond. A wider search can still find lower ones. A sputtered or ALD film isn't made so, and its structure may differ.", "known_errors": "At 14 sites of seven such defects in two compositions, r²SCAN's search was repeated with about twice the starts and paths. Two, of F and Cl in an O's place, found lower starts and hadn't ended. Of the others' 14 lowest barriers, eight stayed within 0.05 eV, and six fell, by 3 to 23%, so a lower hop is often missed. Converged again in cells four times as large, in r²SCAN at the lower cutoff, 13 barriers moved by 0.06 eV (root mean square; 4% of their mean), and one of them by about 20%. Another, which moves 26 atoms, didn't converge there. At the same structures, 94 r²SCAN barriers, none of them O₂'s, differed in VASP by 0.05 eV (root mean square; 4% of their mean), and the oxide ion's by 9%. Against the RPA at the same structures, 131 barriers of F, Cl, N₂ and the oxide ion differed by 8% in r²SCAN, 4% in HSE06, 5% in DD-PBE0 and 14% in HISS (root mean squares, over their mean of 1.3 eV). But 31 of a peroxide were on average 5% under the RPA's in r²SCAN, and 28% over it in HSE06, 33% in DD-PBE0 and 55% in HISS. These defects' prefactors weren't tested, and nor was the harmonic approximation.", "lab_check": "We know of no measured barrier or rate that is surely this defect's, so these values are unchecked.", "cell": {"atoms": "In28 Ga14 Zn28 O91", "side_Å": 12.74, "film's_density_g/cm³": 6.03}, "site": "cell 1, site 81, an O that was chosen at random, apart from its cell's others", "charges": [{"charge": "−2", "start": {"it_is": "an oxide ion", "its_anions": [{"atom": "O", "its_metals_(and_how_many_O_each_has)": "Ga at 1.91 Å (5 O), Ga at 1.97 Å (5 O), Zn at 2.00 Å (4 O), Zn at 2.14 Å (5 O)", "Bader_charge_e": -1.32}]}, "other_charges'_lowest_forms,_with_electrons_at_the_conduction_edge": {"0": {"away_Å": 7.3, "over_this_start,_with_that_move_but_no_barrier_eV": {"r²SCAN": 1.43, "HSE06": 1.64, "DD-PBE0": 2.35, "HISS": 2.32, "HSE06, relaxed": 1.69}}, "−1": {"away_Å": 0.5, "over_this_start,_with_that_move_but_no_barrier_eV": {"r²SCAN": 0.89, "HSE06": 1.23, "DD-PBE0": 1.6, "HISS": 1.7, "HSE06, relaxed": 1.26}}}, "search": "22 relaxations at neighbouring places, 19 NEBs and 15 saddles, some of which may be the same", "hops": [{"hop": "the spare oxide ion moves on", "the_spare's_place_moves,_whichever_O_takes_it,_by_Å": 4.36, "saddles_on_the_way": 1, "film's_change": {"furthest_move": "O by 2.10 Å", "move_over_0.5_Å": "8 O, 2 Zn and 1 In", "bonds_broken": "3 In–O, 2 Ga–O and 4 Zn–O", "bonds_made": "3 In–O, 2 Ga–O and 3 Zn–O"}, "saddle": {"its_unstable_mode_moves_most": "O", "moving_O's_metals": "Ga at 1.89 Å (5 O), In at 2.00 Å (6 O), In at 2.25 Å (6 O)", "atoms_within_3.5_Å_of_the_moving_O_xyz": "O 0.00 0.00 0.00; Ga 0.34 -0.72 1.72; In -1.14 1.29 -1.03; In 1.86 -0.26 -1.24; O 1.68 -1.68 0.58; O 0.04 -0.56 -2.43; O 0.83 1.10 2.36; In -0.68 -2.26 -1.40; O -1.43 -1.17 2.11; O 0.44 2.73 -1.47; O -1.28 2.82 0.58; O 3.00 1.20 -0.01; Ga -0.45 2.40 2.13", "imaginary_wavenumber_cm⁻¹": 82}, "end": {"it_is": "an oxide ion", "its_anions": [{"atom": "O", "its_metals_(and_how_many_O_each_has)": "Ga at 1.90 Å (5 O), In at 2.04 Å (6 O), In at 2.19 Å (6 O)", "Bader_charge_e": -1.29}]}, "end_over_the_start_eV": {"r²SCAN": 0.06, "HSE06": 0.04, "DD-PBE0": 0.05, "HISS": 0.02, "HSE06, relaxed": 0.04}, "barrier_eV": {"r²SCAN": 0.52, "HSE06": 0.5, "DD-PBE0": 0.5, "HISS": 0.47, "HSE06, relaxed": 0.5}, "barrier's_range_across_methods": {"eV": 0.04, "percent_of_their_mean": 9}, "zero-point_change_eV": -0.02, "rates": {"100 °C": {"prefactor_THz": 200.0, "log10_of_the_rate_per_second": {"r²SCAN": 7.3, "HSE06": 7.6, "DD-PBE0": 7.5, "HISS": 7.9, "HSE06, relaxed": 7.6}, "range_in_decades": 0.6}, "250 °C": {"prefactor_THz": 200.0, "log10_of_the_rate_per_second": {"r²SCAN": 9.3, "HSE06": 9.5, "DD-PBE0": 9.5, "HISS": 9.7, "HSE06, relaxed": 9.5}, "range_in_decades": 0.4}, "400 °C": {"prefactor_THz": 210.0, "log10_of_the_rate_per_second": {"r²SCAN": 10.4, "HSE06": 10.6, "DD-PBE0": 10.6, "HISS": 10.8, "HSE06, relaxed": 10.6}, "range_in_decades": 0.3}}}, {"hop": "the spare oxide ion moves on", "the_spare's_place_moves,_whichever_O_takes_it,_by_Å": 1.89, "saddles_on_the_way": 1, "film's_change": {"furthest_move": "O by 1.89 Å", "move_over_0.5_Å": "2 O", "bonds_broken": "1 Ga–O and 1 Zn–O", "bonds_made": "1 In–O and 2 Zn–O"}, "saddle": {"its_unstable_mode_moves_most": "O", "moving_O's_metals": "Ga at 1.77 Å (4 O), Zn at 1.86 Å (4 O), Zn at 2.05 Å (5 O)", "atoms_within_3.5_Å_of_the_moving_O_xyz": "O 0.00 0.00 0.00; Ga -1.74 -0.21 -0.21; Zn 1.53 -1.05 -0.09; Zn 0.66 1.93 0.19; O 2.13 0.65 0.97; O -1.19 2.06 0.90; O -1.39 -1.71 -1.42; Zn 0.78 0.50 -2.49; O 0.19 2.24 -1.74; O 1.71 -1.23 -2.09; Ga 1.39 0.24 2.64; O -2.63 -0.96 1.20; O -2.79 0.63 -1.44; Zn -1.46 -1.42 2.84", "imaginary_wavenumber_cm⁻¹": 136}, "end": {"it_is": "an oxide ion", "its_anions": [{"atom": "O", "its_metals_(and_how_many_O_each_has)": "Ga at 1.82 Å (5 O), Zn at 1.87 Å (4 O), Zn at 2.03 Å (5 O), Zn at 2.05 Å (5 O)", "Bader_charge_e": -1.29}]}, "end_over_the_start_eV": {"r²SCAN": 0.82, "HSE06": 0.76, "DD-PBE0": 0.75, "HISS": 0.64, "HSE06, relaxed": 0.77}, "barrier_eV": {"r²SCAN": 1.01, "HSE06": 0.98, "DD-PBE0": 0.97, "HISS": 0.89, "HSE06, relaxed": 0.98}, "barrier's_range_across_methods": {"eV": 0.12, "percent_of_their_mean": 13}, "zero-point_change_eV": 0.03, "rates": {"100 °C": {"prefactor_THz": 2.9, "log10_of_the_rate_per_second": {"r²SCAN": -1.2, "HSE06": -0.7, "DD-PBE0": -0.6, "HISS": 0.5, "HSE06, relaxed": -0.8}, "range_in_decades": 1.6}, "250 °C": {"prefactor_THz": 3.7, "log10_of_the_rate_per_second": {"r²SCAN": 2.8, "HSE06": 3.2, "DD-PBE0": 3.2, "HISS": 4.0, "HSE06, relaxed": 3.1}, "range_in_decades": 1.2}, "400 °C": {"prefactor_THz": 4.1, "log10_of_the_rate_per_second": {"r²SCAN": 5.1, "HSE06": 5.3, "DD-PBE0": 5.4, "HISS": 6.0, "HSE06, relaxed": 5.2}, "range_in_decades": 0.9}}}], "barriers_of_the_other_hops_that_were_found,_in_r²SCAN_at_the_lower_cutoff_eV": [1.35, 2.12], "notes": ["r²SCAN's search also met a minimum 0.15 eV under the start, with the defect 4.5 Å away and 9 of the atoms moved by over 0.5 Å."]}, {"charge": "0", "start": {"it_is": "a peroxide ion", "bonds": ["O–O at 1.477 Å"], "its_anions": [{"atom": "O", "its_metals_(and_how_many_O_each_has)": "Ga at 1.88 Å (5 O), Zn at 2.01 Å (4 O)", "Bader_charge_e": -0.72}, {"atom": "O", "its_metals_(and_how_many_O_each_has)": "In at 2.12 Å (5 O), Zn at 2.16 Å (5 O), In at 2.50 Å (6 O)", "Bader_charge_e": -0.7}]}, "other_charges'_lowest_forms,_with_electrons_at_the_conduction_edge": {"−1": {"away_Å": 7.8, "over_this_start,_with_that_move_but_no_barrier_eV": {"r²SCAN": -0.53, "HSE06": -0.4, "DD-PBE0": -0.75, "HISS": -0.63, "HSE06, relaxed": -0.43}}, "−2": {"away_Å": 7.3, "over_this_start,_with_that_move_but_no_barrier_eV": {"r²SCAN": -1.43, "HSE06": -1.64, "DD-PBE0": -2.35, "HISS": -2.32, "HSE06, relaxed": -1.69}}}, "search": "36 relaxations at neighbouring places, 16 NEBs and 19 saddles, some of which may be the same", "hops": [{"hop": "the O–O bond passes to another pair of O", "saddles_on_the_way": 1, "film's_change": {"furthest_move": "O by 1.86 Å", "move_over_0.5_Å": "2 O", "bonds_broken": "1 In–O and 1 Zn–O"}, "saddle": {"its_unstable_mode_moves_most": "O", "bonds": ["O–O at 1.885 Å", "O–O at 2.003 Å"], "its_anions": [{"atom": "O", "its_metals_(and_how_many_O_each_has)": "Zn at 1.94 Å (4 O), In at 2.21 Å (6 O), In at 2.27 Å (6 O), Zn at 2.40 Å (5 O)", "Bader_charge_e": -1.0}, {"atom": "O", "its_metals_(and_how_many_O_each_has)": "Ga at 1.88 Å (5 O), Zn at 1.99 Å (4 O), In at 2.12 Å (5 O)", "Bader_charge_e": -1.08}, {"atom": "O", "its_metals_(and_how_many_O_each_has)": "Zn at 1.90 Å (5 O), In at 2.20 Å (6 O)", "Bader_charge_e": -0.67}], "moving_O's_metals": "Zn at 1.90 Å (5 O), In at 2.20 Å (6 O)", "atoms_within_3.5_Å_of_the_moving_O_xyz": "O 0.00 0.00 0.00; O -0.35 -1.08 1.51; Zn 1.47 0.44 1.13; O 0.15 1.08 -1.68; In -1.95 -1.01 -0.01; In 0.60 -0.84 -2.44; O -0.83 -2.11 -1.45; O 1.80 2.21 0.30; Zn -1.67 1.09 -2.51; Zn 0.82 -2.62 1.65; O -1.17 2.75 1.31; O -2.97 0.36 -1.31; Zn -2.10 1.37 2.13; Ga 1.24 2.61 -1.61; O 1.41 0.71 3.03", "imaginary_wavenumber_cm⁻¹": 287}, "end": {"it_is": "a peroxide ion", "bonds": ["O–O at 1.504 Å"], "its_anions": [{"atom": "O", "its_metals_(and_how_many_O_each_has)": "Zn at 1.92 Å (4 O), In at 2.17 Å (6 O), Zn at 2.36 Å (4 O)", "Bader_charge_e": -0.7}, {"atom": "O", "its_metals_(and_how_many_O_each_has)": "Zn at 1.99 Å (4 O), In at 2.24 Å (6 O), In at 2.41 Å (6 O)", "Bader_charge_e": -0.74}]}, "end_over_the_start_eV": {"r²SCAN": 0.41, "HSE06": 0.41, "DD-PBE0": 0.4, "HISS": 0.38, "HSE06, relaxed": 0.41}, "barrier_eV": {"r²SCAN": 0.99, "HSE06": 1.38, "DD-PBE0": 1.42, "HISS": 1.67, "HSE06, relaxed": 1.39}, "barrier's_range_across_methods": {"eV": 0.68, "percent_of_their_mean": 49}, "zero-point_change_eV": -0.03, "rates": {"100 °C": {"prefactor_THz": 8.6, "log10_of_the_rate_per_second": {"r²SCAN": -0.4, "HSE06": -5.7, "DD-PBE0": -6.3, "HISS": -9.6, "HSE06, relaxed": -5.8}, "range_in_decades": 9.2}, "250 °C": {"prefactor_THz": 7.4, "log10_of_the_rate_per_second": {"r²SCAN": 3.3, "HSE06": -0.4, "DD-PBE0": -0.8, "HISS": -3.2, "HSE06, relaxed": -0.5}, "range_in_decades": 6.5}, "400 °C": {"prefactor_THz": 6.9, "log10_of_the_rate_per_second": {"r²SCAN": 5.4, "HSE06": 2.5, "DD-PBE0": 2.2, "HISS": 0.4, "HSE06, relaxed": 2.4}, "range_in_decades": 5.1}}}], "barriers_of_the_other_hops_that_were_found,_in_r²SCAN_at_the_lower_cutoff_eV": [1.21, 1.25, 1.36, 1.44, 1.53, 1.61, 2.17], "notes": ["r²SCAN's search also met a minimum 0.19 eV under the start, with the defect 3.3 Å away and 4 of the atoms moved by over 0.5 Å.", "In r²SCAN, HSE06, DD-PBE0, HISS and relaxed HSE06, another charge's lowest form lies under the top of every hop that was found, so it may sooner change its charge in a film that has free electrons. Doing so in place may take more."]}], "note_on_the_runs": "A run of rough relaxations has up to four, with the time of all and the steps of the longest.", "run_times": ["rough r²SCAN relaxations of a search, in our DFT code, 15 runs (162 atoms): 297 to 1,095 s each on 4 vCPUs (AMD EPYC, Intel Xeon).", "rough r²SCAN bands, with their saddles and descents, in our DFT code, 35 runs (162 atoms): 154 to 3,813 s each on 4 vCPUs (AMD EPYC, Intel Xeon).", "r²SCAN saddle search and single point, in our DFT code, 3 runs (162 atoms): 182 to 1,056 s each on 8 vCPUs (AMD EPYC, Intel Xeon).", "single points in HSE06, DD-PBE0, HISS, with the search for lower states, in our DFT code, 3 runs (162 atoms): 1,443 to 2,353 s each on 16 vCPUs (Intel Xeon).", "HSE06 saddle search and single point, in our DFT code, 2 runs (162 atoms): 860 to 2,173 s each on 16 vCPUs (Intel Xeon).", "r²SCAN relaxation and single point, in our DFT code, 3 runs (162 atoms): 145 to 829 s each on 8 vCPUs (AMD EPYC, Intel Xeon).", "HSE06 relaxation and single point, in our DFT code (162 atoms): 1,639 s on 16 vCPUs (Intel Xeon).", "the whole cell's rough r²SCAN force constants, by finite differences, in our DFT code, 5 runs (162 atoms): 164 to 210 s each on one H100.", "single points in HSE06, DD-PBE0, HISS, with the search for lower states, in our DFT code, 3 runs (162 atoms): 40 to 48 s each on one H100.", "HSE06 saddle search and single point, in our DFT code (162 atoms): 28 s on one H100.", "HSE06 relaxation and single point, in our DFT code, 2 runs (162 atoms): 28 to 29 s each on one H100."]}